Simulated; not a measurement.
{"material": "C2/m Lu₂Si₂O₇(110) on Pnma MoO₃(100)", "family": "junctions of semiconductors and insulators", "design": {"substrate": "MoO3", "film": "Lu2Si2O7", "fit": 1}, "method": "One abrupt interface between two stoichiometric slabs in vacuum, at 0 K, with the film strained to the substrate. Indices are on the axes of each space group's standard setting. Each crystal was relaxed beforehand in r²SCAN+rVV10 in VASP. The learned potential PET-MAD ranked its faces and endings, and with D3 chose the arrangement, and but for magnetic metals and some other magnets set the film's thinning and inner displacements and each slab's far face, which DFT holds as they are. r²SCAN+rVV10 in our DFT code (PAW, 480 eV, dipole correction) relaxed up to 6 Å on each side of the interface, and the same atoms of each slab alone, for up to three pairs of endings. The values are those of the pair with the highest work of separation less the cost of its two cuts, which is the potential's less what the bare slabs gain in DFT. Band edges are those of the unstrained bulk crystals in HSE06, plus any spin–orbit shift from r²SCAN in VASP, lined up by the atoms' potentials in each slab's middle, and followed to the interface along any field there.", "check_against_measurements": {"summary": "The valence offsets were compared with published measurements on 103 pairs, whatever face was measured, and the conduction offsets on 40, many of them derived from measured gaps. They were 0.91 and 0.93 eV off (root mean square). Half of the valence offsets were within 0.38 eV, but 19 missed by over 1 eV, and the worst by 3.9 eV. Sorted afterwards, those with a face that is said to be made neutral by a partly filled plane, or with a warning of a field, did no better than predicting no change, and those with a gap of over 6 eV were about 1.2 eV off. The work and the dipole are unchecked. About a fifth of the library was added after this comparison: most of its magnets, ordered alloys and semimetals, every crystal of over 24 atoms, and those with Pr, Nd or a noble gas.", "properties": {"valence offset": {"bar": "missed, with a mean error in a change of 0.92 eV, against a bar of 0.35 and 1.76 for predicting no change", "least_change_taken_as_resolved": "0.95 eV"}, "conduction offset": {"bar": "missed, with a mean error in a change of 0.70 eV, against a bar of 0.35 and 1.42 for predicting no change", "least_change_taken_as_resolved": "0.95 eV"}}}, "known_limit": "Where our DFT code holds a lanthanide's 4f shell in the core, it uses pslibrary's PAW files with an added f projector. That projector was set by agreement with VASP, so a repeat in VASP isn't wholly independent.", "warnings": ["The 4f electrons of Lu are held in the core, as for a trivalent atom, by pslibrary's PAW files with an added f projector that was set by agreement with VASP.", "Nothing tests how far the two crystals would react in time, or whether this interface could be grown. Other faces, endings or oxygen contents can give very different values."], "caution": "Some of these results are doubtful; see the notes after them.", "substrate": {"formula": "MoO3", "space_group": "Pnma", "lattice_lengths_A": [13.616, 3.687, 3.901], "face": "(100)", "cells_in_the_ending": 1, "outer_planes_before_relaxing": "O, MoO at 1.8 Å, O at 2.2 Å", "on_the_relaxed_bare_face": "each element's outermost atom lies at a depth of 0.0 Å for O and 1.7 Å for Mo", "hse06_gap_eV": 3.2, "r2scan_rvv10_gap_without_spin_orbit_coupling_eV": 2.25, "spin_orbit_coupling_included": true, "bare_ionisation_energy_eV": 9.58, "bare_electron_affinity_eV": 6.37}, "film": {"formula": "Lu2Si2O7", "space_group": "C2/m", "lattice_lengths_A": [6.701, 8.735, 4.699], "face": "(110)", "cells_in_the_ending": 1, "outer_planes_before_relaxing": "O₂, Lu at 0.4 Å, Si at 0.9 Å, O at 1.6 Å", "on_the_relaxed_bare_face": "each element's outermost atom lies at a depth of 0.0 Å for O, 0.7 Å for Lu and 1.0 Å for Si", "note": "The lattice lengths are the unstrained crystal's, and the bare levels the strained film's.", "hse06_gap_eV": 6.72, "r2scan_rvv10_gap_without_spin_orbit_coupling_eV": 5.47, "spin_orbit_coupling_included": true, "bare_ionisation_energy_eV": 8.62, "bare_electron_affinity_eV": 1.9}, "fit": "3 cells of Lu₂Si₂O₇(110) on 5 of MoO₃(100), with [1-10] along [011], in 71.9 Å² and 252 atoms; the film is strained by −2.3% and −4.4% in the plane and +2.8% along its normal", "values": {"valence_offset_eV": 1.98, "conduction_offset_eV": 5.5, "work_of_separation_J_per_m2": 0.42, "shortest_distance_across_A": 2.4, "interface_dipole_eV": 1.02, "alignment": "staggered (type II), with the lower conduction edge in MoO₃ and the higher valence edge in Lu₂Si₂O₇"}, "standard_errors": {}, "definitions": {"valence_offset_eV": "The film's valence edge less the substrate's.", "conduction_offset_eV": "The film's conduction edge less the substrate's.", "work_of_separation_J_per_m2": "The energy to part the interface into two relaxed slabs, with the film still strained.", "shortest_distance_across_A": "The shortest distance between an atom of the substrate and one of the film.", "interface_dipole_eV": "How far joining raises the film's levels against the substrate's, from where a common vacuum level puts them."}, "search": ["the learned potential PET-MAD, with D3's dispersion, relaxed 32 placings, and has a work of separation of 0.58 J/m² for this one", "MoO₃ ends, before relaxing and in one cell of its face, in O, MoO at 1.8 Å, O at 2.2 Å", "Lu₂Si₂O₇ ends, before relaxing and in one cell of its face, in O₂, Lu at 0.4 Å, Si at 0.9 Å, O at 1.6 Å"], "other_endings": [], "bonding": "shortest distance across 2.40 Å (Lu–O, the film's atom first); contacts within 1.17 times their covalent radii and 0.7 Å of both atoms' shortest: Lu–O 5.6 per nm² at 2.40–2.80 Å", "structure": {"cell_A": [[3.687, 3.901, 0.0], [-11.061, 7.803, 0.0], [0.0, 0.0, 56.0]], "symbols": "O Mo O O O O Mo O O Mo O O O O Mo O O Mo O O O O Mo O O Mo O O O O Mo O O Mo O O O O Mo O O Mo O O O O Mo O O Mo O O O O Mo O O Mo O O O O Mo O O Mo O O O O Mo O O Mo O O O O Mo O O Mo O O O O Mo O O Mo O O O O Mo O O Mo O O O O Mo O O Mo O O O O Mo O O Mo O O O O Mo O O O Lu Si O O O Si Lu O O O O Lu Si O O O Si Lu O O O O Lu Si O O O Si Lu O O O O Lu Si O O O Si Lu O O O O Lu Si O O O Si Lu O O O O Lu Si O O O Si Lu O O O O Lu Si O O O Si Lu O O O O Lu Si O O O Si Lu O O O O Lu Si O O O Si Lu O O O O Lu Si O O O Si Lu O O O O Lu Si O O O Si Lu O O O O Lu Si O O O Si Lu O O", "substrate_atoms": 120, "positions_from_the_learned_potential_A": [[-6.45, 7.92, 6.99], [-6.45, 8.09, 8.65], [-6.46, 9.82, 8.87], [-4.61, 7.79, 9.19], [-10.14, 7.8, 11.03], [-4.61, 9.68, 11.33], [-8.3, 7.51, 11.55], [-8.3, 7.67, 13.22], [-6.45, 9.62, 13.81], [-6.45, 9.45, 15.48], [-10.14, 7.72, 15.7], [-4.61, 9.75, 16.01], [-6.45, 9.75, 17.83], [-4.61, 7.89, 18.14], [-8.3, 6.15, 18.36], [-8.3, 5.99, 20.03], [-6.45, 7.94, 20.62], [-6.45, 8.09, 22.27], [-6.47, 9.82, 22.51], [-4.63, 7.78, 22.87], [-10.17, 7.81, 24.54], [-4.64, 9.67, 24.98], [-8.34, 7.49, 25.17], [-8.68, 7.71, 26.8], [-2.77, 4.01, 6.99], [-2.77, 4.18, 8.65], [-2.77, 5.92, 8.87], [-0.93, 3.89, 9.19], [-2.77, 7.8, 11.03], [-0.93, 5.78, 11.33], [-4.61, 3.61, 11.55], [-4.61, 3.77, 13.22], [-2.77, 5.72, 13.81], [-2.77, 5.55, 15.48], [-2.77, 7.72, 15.7], [-0.92, 5.85, 16.01], [-2.77, 5.85, 17.83], [-0.92, 3.98, 18.14], [-0.92, 6.15, 18.36], [-0.92, 5.99, 20.03], [-2.77, 4.04, 20.62], [-2.75, 4.18, 22.28], [-2.73, 5.92, 22.53], [-0.92, 3.87, 22.9], [-2.78, 7.82, 24.59], [-0.9, 5.83, 24.93], [-4.64, 3.64, 25.22], [-4.95, 3.74, 26.87], [-2.77, 7.92, 6.99], [-2.77, 8.09, 8.65], [-6.46, 5.92, 8.87], [-4.61, 3.89, 9.19], [-6.46, 7.8, 11.03], [-4.61, 5.78, 11.33], [-4.61, 7.51, 11.55], [-4.61, 7.67, 13.22], [-6.45, 5.72, 13.81], [-6.45, 5.55, 15.48], [-6.45, 7.72, 15.7], [-4.61, 5.85, 16.01], [-6.45, 5.85, 17.83], [-4.61, 3.98, 18.14], [-4.61, 6.15, 18.36], [-4.61, 5.99, 20.03], [-2.77, 7.94, 20.62], [-2.75, 8.08, 22.29], [-6.46, 5.91, 22.53], [-4.58, 3.93, 22.87], [-6.46, 7.78, 24.84], [-4.61, 5.78, 25.01], [-4.6, 7.51, 25.18], [-4.39, 7.72, 26.85], [-10.14, 7.92, 6.99], [-10.14, 8.09, 8.65], [0.92, 2.02, 8.87], [-8.3, 7.79, 9.19], [0.92, 3.9, 11.03], [-8.3, 9.68, 11.33], [2.76, 3.61, 11.55], [2.77, 3.77, 13.22], [0.92, 1.82, 13.81], [0.92, 1.65, 15.48], [0.92, 3.82, 15.7], [-8.3, 9.75, 16.01], [0.92, 1.95, 17.83], [-8.3, 7.89, 18.14], [-8.3, 10.05, 18.36], [-8.3, 9.89, 20.03], [-10.14, 7.94, 20.62], [-10.14, 8.1, 22.28], [0.94, 2.02, 22.52], [-8.28, 7.77, 22.84], [0.98, 3.93, 24.79], [-8.32, 9.63, 24.81], [2.8, 3.52, 25.13], [3.08, 3.46, 26.81], [0.92, 4.01, 6.99], [0.92, 4.18, 8.65], [-2.77, 2.02, 8.87], [2.76, 3.89, 9.19], [-2.77, 3.9, 11.03], [-0.93, 1.88, 11.33], [-0.92, 3.61, 11.55], [-0.92, 3.77, 13.22], [0.92, 5.72, 13.81], [0.92, 5.55, 15.48], [-2.77, 3.82, 15.7], [-0.92, 1.95, 16.01], [-2.77, 1.95, 17.83], [2.77, 3.98, 18.14], [-0.92, 2.25, 18.36], [-0.92, 2.08, 20.03], [0.92, 4.04, 20.62], [0.9, 4.2, 22.27], [-2.79, 2.03, 22.53], [2.74, 3.94, 22.85], [-2.73, 3.92, 24.91], [-0.87, 1.96, 25.35], [-0.89, 3.69, 25.36], [-0.65, 4.15, 26.98], [-7.49, 6.41, 48.76], [-7.62, 10.22, 49.01], [-7.13, 8.37, 48.26], [-3.94, 8.9, 48.04], [-5.35, 8.74, 47.2], [-6.5, 4.89, 46.82], [-7.86, 8.52, 46.28], [-9.25, 7.99, 45.6], [-5.95, 8.69, 45.12], [-6.22, 6.59, 44.75], [-9.06, 6.76, 44.59], [-4.41, 8.48, 43.45], [-7.4, 8.6, 43.47], [-7.54, 6.56, 42.96], [-4.28, 7.17, 42.53], [-5.64, 6.73, 41.79], [-6.9, 10.05, 41.34], [-8.16, 6.87, 40.89], [-5.84, 10.33, 40.15], [-6.27, 7.04, 39.72], [-6.41, 5.0, 39.21], [-5.71, 9.02, 39.23], [-4.74, 6.89, 38.07], [-7.72, 7.01, 38.08], [-4.17, 8.86, 37.57], [-8.29, 8.18, 37.15], [-9.66, 7.74, 36.4], [-7.23, 8.46, 35.96], [-4.8, 9.18, 35.5], [-6.17, 8.74, 34.76], [-6.6, 5.45, 34.34], [-6.74, 9.91, 33.82], [-6.04, 7.42, 33.84], [-8.74, 7.81, 32.76], [-4.36, 9.27, 32.57], [-4.38, 7.21, 32.07], [-8.6, 6.61, 31.66], [-6.33, 10.17, 30.91], [-7.4, 7.0, 30.64], [-4.94, 7.38, 30.01], [-6.42, 7.13, 29.31], [-7.56, 10.22, 28.92], [-6.69, 8.44, 28.42], [-6.44, 5.77, 28.5], [-3.81, 3.81, 48.76], [-3.93, 7.62, 49.01], [-3.44, 5.77, 48.26], [-0.25, 6.3, 48.04], [-1.67, 6.14, 47.2], [-2.82, 2.29, 46.82], [-4.18, 5.92, 46.28], [-5.56, 5.39, 45.6], [-2.26, 6.09, 45.12], [-2.53, 3.98, 44.75], [-5.37, 4.16, 44.59], [-0.72, 5.88, 43.45], [-3.71, 6.0, 43.47], [-3.85, 3.95, 42.96], [-0.6, 4.57, 42.53], [-1.96, 4.13, 41.79], [-3.22, 7.45, 41.34], [-4.48, 4.26, 40.89], [-2.16, 7.73, 40.15], [-2.59, 4.44, 39.72], [-2.72, 2.39, 39.21], [-2.03, 6.42, 39.23], [-1.05, 4.29, 38.07], [-4.04, 4.41, 38.08], [-0.49, 6.26, 37.57], [-4.61, 5.58, 37.15], [-5.97, 5.14, 36.4], [-3.54, 5.86, 35.96], [-1.12, 6.57, 35.5], [-2.48, 6.14, 34.76], [-2.91, 2.85, 34.34], [-3.05, 7.31, 33.82], [-2.35, 4.82, 33.84], [-5.06, 5.27, 32.7], [-0.56, 6.69, 32.58], [-0.75, 4.59, 32.09], [-4.76, 4.03, 31.69], [-2.42, 7.5, 30.9], [-3.56, 4.54, 30.7], [-1.11, 4.73, 29.94], [-2.61, 4.48, 29.3], [-3.18, 7.67, 28.85], [-2.92, 5.68, 28.32], [-2.71, 3.02, 28.63], [-0.12, 1.21, 48.76], [-0.24, 5.02, 49.01], [0.25, 3.17, 48.26], [3.44, 3.7, 48.04], [2.02, 3.54, 47.2], [-10.19, 7.49, 46.82], [-0.49, 3.31, 46.28], [-1.88, 2.79, 45.6], [1.43, 3.48, 45.12], [1.16, 1.38, 44.75], [-1.68, 1.55, 44.59], [2.96, 3.28, 43.45], [-0.03, 3.4, 43.47], [-0.16, 1.35, 42.96], [-7.97, 9.77, 42.53], [-9.33, 9.33, 41.79], [0.47, 4.85, 41.34], [-0.79, 1.66, 40.89], [1.53, 5.13, 40.15], [1.1, 1.84, 39.72], [-10.1, 7.6, 39.21], [1.66, 3.81, 39.23], [-8.42, 9.49, 38.07], [-0.35, 1.81, 38.08], [3.2, 3.66, 37.57], [-0.92, 2.98, 37.15], [-2.28, 2.54, 36.4], [0.15, 3.26, 35.96], [2.57, 3.97, 35.5], [1.21, 3.54, 34.76], [-10.29, 8.05, 34.34], [0.64, 4.7, 33.82], [1.34, 2.22, 33.84], [-1.31, 2.68, 33.0], [3.15, 4.11, 32.59], [-8.14, 9.78, 32.19], [-1.13, 1.52, 31.91], [1.24, 5.01, 31.08], [-0.05, 2.41, 31.0], [-8.91, 9.18, 30.26], [0.69, 1.77, 29.66], [0.82, 4.93, 28.99], [1.19, 2.84, 28.57], [-0.36, 0.66, 29.19]], "relaxed_positions_A": [[-6.45, 7.92, 6.99], [-6.45, 8.09, 8.65], [-6.46, 9.82, 8.87], [-4.61, 7.79, 9.19], [-10.14, 7.8, 11.03], [-4.61, 9.68, 11.33], [-8.3, 7.51, 11.55], [-8.3, 7.67, 13.22], [-6.45, 9.62, 13.81], [-6.45, 9.45, 15.48], [-10.14, 7.72, 15.7], [-4.61, 9.75, 16.01], [-6.45, 9.75, 17.83], [-4.61, 7.89, 18.14], [-8.3, 6.15, 18.36], [-8.3, 5.99, 20.03], [-6.45, 7.94, 20.62], [-6.44, 8.09, 22.28], [-6.46, 9.82, 22.5], [-4.61, 7.79, 22.83], [-10.16, 7.79, 24.51], [-4.61, 9.67, 24.96], [-8.32, 7.5, 25.14], [-8.64, 7.73, 26.76], [-2.77, 4.01, 6.99], [-2.77, 4.18, 8.65], [-2.77, 5.92, 8.87], [-0.93, 3.89, 9.19], [-2.77, 7.8, 11.03], [-0.93, 5.78, 11.33], [-4.61, 3.61, 11.55], [-4.61, 3.77, 13.22], [-2.77, 5.72, 13.81], [-2.77, 5.55, 15.48], [-2.77, 7.72, 15.7], [-0.92, 5.85, 16.01], [-2.77, 5.85, 17.83], [-0.92, 3.98, 18.14], [-0.92, 6.15, 18.36], [-0.92, 5.99, 20.03], [-2.77, 4.04, 20.62], [-2.76, 4.19, 22.28], [-2.73, 5.92, 22.51], [-0.93, 3.87, 22.88], [-2.78, 7.8, 24.59], [-0.89, 5.82, 24.91], [-4.63, 3.63, 25.23], [-4.91, 3.72, 26.87], [-2.77, 7.92, 6.99], [-2.77, 8.09, 8.65], [-6.46, 5.92, 8.87], [-4.61, 3.89, 9.19], [-6.46, 7.8, 11.03], [-4.61, 5.78, 11.33], [-4.61, 7.51, 11.55], [-4.61, 7.67, 13.22], [-6.45, 5.72, 13.81], [-6.45, 5.55, 15.48], [-6.45, 7.72, 15.7], [-4.61, 5.85, 16.01], [-6.45, 5.85, 17.83], [-4.61, 3.98, 18.14], [-4.61, 6.15, 18.36], [-4.61, 5.99, 20.03], [-2.77, 7.94, 20.62], [-2.75, 8.09, 22.29], [-6.45, 5.92, 22.52], [-4.58, 3.93, 22.84], [-6.45, 7.8, 24.74], [-4.62, 5.77, 24.99], [-4.59, 7.5, 25.18], [-4.43, 7.7, 26.84], [-10.14, 7.92, 6.99], [-10.14, 8.09, 8.65], [0.92, 2.02, 8.87], [-8.3, 7.79, 9.19], [0.92, 3.9, 11.03], [-8.3, 9.68, 11.33], [2.76, 3.61, 11.55], [2.77, 3.77, 13.22], [0.92, 1.82, 13.81], [0.92, 1.65, 15.48], [0.92, 3.82, 15.7], [-8.3, 9.75, 16.01], [0.92, 1.95, 17.83], [-8.3, 7.89, 18.14], [-8.3, 10.05, 18.36], [-8.3, 9.89, 20.03], [-10.14, 7.94, 20.62], [-10.13, 8.11, 22.28], [0.94, 2.04, 22.5], [-8.28, 7.78, 22.81], [0.97, 3.92, 24.65], [-8.32, 9.64, 24.74], [2.8, 3.54, 25.09], [3.07, 3.44, 26.75], [0.92, 4.01, 6.99], [0.92, 4.18, 8.65], [-2.77, 2.02, 8.87], [2.76, 3.89, 9.19], [-2.77, 3.9, 11.03], [-0.93, 1.88, 11.33], [-0.92, 3.61, 11.55], [-0.92, 3.77, 13.22], [0.92, 5.72, 13.81], [0.92, 5.55, 15.48], [-2.77, 3.82, 15.7], [-0.92, 1.95, 16.01], [-2.77, 1.95, 17.83], [2.77, 3.98, 18.14], [-0.92, 2.25, 18.36], [-0.92, 2.08, 20.03], [0.92, 4.04, 20.62], [0.9, 4.2, 22.29], [-2.8, 2.03, 22.52], [2.75, 3.96, 22.8], [-2.74, 3.92, 24.84], [-0.88, 1.91, 25.23], [-0.89, 3.66, 25.27], [-0.64, 4.07, 26.88], [-7.5, 6.42, 48.69], [-7.62, 10.23, 48.93], [-7.13, 8.37, 48.18], [-3.94, 8.91, 47.96], [-5.36, 8.75, 47.12], [-6.51, 4.89, 46.75], [-7.87, 8.52, 46.2], [-9.25, 8.0, 45.53], [-5.95, 8.69, 45.05], [-6.22, 6.59, 44.67], [-9.06, 6.76, 44.51], [-4.41, 8.49, 43.38], [-7.4, 8.61, 43.39], [-7.54, 6.56, 42.88], [-4.28, 7.18, 42.46], [-5.65, 6.74, 41.71], [-6.9, 10.06, 41.27], [-8.17, 6.87, 40.81], [-5.85, 10.33, 40.07], [-6.28, 7.05, 39.65], [-6.41, 5.0, 39.13], [-5.72, 9.02, 39.15], [-4.74, 6.9, 37.99], [-7.73, 7.02, 38.0], [-4.18, 8.87, 37.49], [-8.3, 8.19, 37.07], [-9.66, 7.75, 36.32], [-7.23, 8.47, 35.88], [-4.81, 9.18, 35.43], [-6.17, 8.74, 34.68], [-6.6, 5.46, 34.26], [-6.74, 9.91, 33.75], [-6.04, 7.43, 33.76], [-8.76, 7.84, 32.68], [-4.34, 9.29, 32.48], [-4.42, 7.23, 32.07], [-8.61, 6.62, 31.6], [-6.36, 10.18, 30.85], [-7.45, 7.0, 30.53], [-4.97, 7.36, 29.94], [-6.44, 7.14, 29.23], [-7.53, 10.24, 28.98], [-6.71, 8.46, 28.34], [-6.51, 5.77, 28.39], [-3.81, 3.82, 48.69], [-3.93, 7.63, 48.93], [-3.44, 5.77, 48.18], [-0.25, 6.31, 47.96], [-1.67, 6.15, 47.12], [-2.82, 2.29, 46.75], [-4.18, 5.92, 46.2], [-5.57, 5.4, 45.53], [-2.26, 6.09, 45.05], [-2.53, 3.99, 44.67], [-5.37, 4.16, 44.51], [-0.73, 5.89, 43.38], [-3.71, 6.01, 43.39], [-3.85, 3.96, 42.88], [-0.6, 4.58, 42.46], [-1.96, 4.14, 41.71], [-3.22, 7.46, 41.27], [-4.48, 4.27, 40.81], [-2.16, 7.73, 40.07], [-2.59, 4.45, 39.65], [-2.73, 2.4, 39.13], [-2.03, 6.42, 39.15], [-1.05, 4.3, 37.99], [-4.04, 4.42, 38.0], [-0.49, 6.27, 37.49], [-4.61, 5.59, 37.07], [-5.97, 5.15, 36.32], [-3.54, 5.87, 35.88], [-1.12, 6.58, 35.43], [-2.48, 6.14, 34.68], [-2.91, 2.86, 34.26], [-3.05, 7.31, 33.75], [-2.35, 4.83, 33.76], [-5.07, 5.28, 32.62], [-0.54, 6.69, 32.49], [-0.75, 4.6, 32.08], [-4.78, 4.03, 31.63], [-2.46, 7.5, 30.86], [-3.61, 4.53, 30.58], [-1.12, 4.76, 29.88], [-2.61, 4.49, 29.23], [-3.18, 7.67, 28.88], [-2.93, 5.71, 28.24], [-2.7, 3.04, 28.53], [-0.12, 1.22, 48.69], [-0.25, 5.03, 48.93], [0.25, 3.17, 48.18], [3.43, 3.71, 47.96], [2.02, 3.54, 47.12], [-10.19, 7.49, 46.75], [-0.49, 3.32, 46.2], [-1.88, 2.8, 45.53], [1.42, 3.49, 45.05], [1.15, 1.39, 44.67], [-1.68, 1.56, 44.51], [2.96, 3.29, 43.38], [-0.03, 3.41, 43.39], [-0.17, 1.36, 42.88], [-7.97, 9.78, 42.46], [-9.33, 9.34, 41.71], [0.47, 4.86, 41.27], [-0.79, 1.67, 40.81], [1.53, 5.13, 40.07], [1.1, 1.85, 39.65], [-10.1, 7.6, 39.13], [1.66, 3.82, 39.15], [-8.43, 9.5, 37.99], [-0.35, 1.81, 38.0], [3.2, 3.67, 37.49], [-0.92, 2.99, 37.07], [-2.28, 2.55, 36.32], [0.14, 3.27, 35.88], [2.57, 3.98, 35.43], [1.2, 3.54, 34.68], [-10.29, 8.06, 34.26], [0.64, 4.71, 33.75], [1.33, 2.23, 33.76], [-1.31, 2.7, 32.94], [3.17, 4.12, 32.5], [-8.16, 9.79, 32.19], [-1.14, 1.54, 31.86], [1.23, 5.01, 31.04], [-0.1, 2.43, 30.91], [-8.91, 9.24, 30.22], [0.69, 1.81, 29.6], [0.82, 4.96, 29.01], [1.2, 2.9, 28.52], [-0.31, 0.69, 29.06]], "largest_force_eV_per_A": 0.073}, "notes_on_the_results": {"warnings": ["The slab of Lu₂Si₂O₇ carries a field, by which its levels are put 0.20 eV higher at the interface than in its middle. The values are less sure for that.", "The joined cell has rearranged, moving an atom of O in Lu₂Si₂O₇ by 1.5 Å, and another search could end elsewhere."]}, "run_times": ["structure search with the learned potential PET-MAD and D3 (252 atoms): 975 s on 16 vCPUs (AMD EPYC).", "r²SCAN+rVV10 potentials and edges of a bulk crystal in our DFT code (16 atoms): 6 s on 16 vCPUs (AMD EPYC).", "HSE06 band edges of a bulk crystal in our DFT code (16 atoms): 13 s on 16 vCPUs (Intel Xeon).", "r²SCAN+rVV10 potentials and edges of a bulk crystal in our DFT code (11 atoms): 4 s on 16 vCPUs (AMD EPYC).", "HSE06 band edges of a bulk crystal in our DFT code (11 atoms): 17 s on 16 vCPUs (AMD EPYC).", "r²SCAN+rVV10 relaxation of a slab in our DFT code, 3 runs (132 to 252 atoms): 1,494 to 22,587 s each on 16 vCPUs (Intel Xeon).", "r²SCAN+rVV10 single point of a slab in our DFT code, 2 runs (132 to 252 atoms): 521 to 6,023 s each on 16 vCPUs (Intel Xeon).", "r²SCAN+rVV10 relaxation of a slab in our DFT code (120 atoms): 151 s on 16 vCPUs (AMD EPYC).", "r²SCAN+rVV10 single point of a slab in our DFT code (120 atoms): 74 s on 16 vCPUs (AMD EPYC)."]}